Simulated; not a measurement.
{"material": "P4₂/mnm RuO₂(101) on P4₂/mnm FeF₂(101)", "family": "metals on semiconductors and insulators", "design": {"substrate": "FeF2", "film": "RuO2", "fit": 1}, "method": "One abrupt interface between two stoichiometric slabs in vacuum, at 0 K, with the film strained to the substrate. Indices are on the axes of each space group's standard setting. Each crystal was relaxed beforehand in r²SCAN+rVV10 in VASP. The learned potential PET-MAD ranked its faces and endings, and with D3 chose the arrangement, and but for magnetic metals and some other magnets set the film's thinning and inner displacements and each slab's far face, which DFT holds as they are. r²SCAN+rVV10 in our DFT code (PAW, 480 eV, dipole correction) relaxed up to 6 Å on each side of the interface, and the same atoms of each slab alone, for up to three pairs of endings. The values are those of the pair with the highest work of separation less the cost of its two cuts, which is the potential's less what the bare slabs gain in DFT. Band edges are those of the unstrained bulk crystals in HSE06, plus any spin–orbit shift from r²SCAN in VASP, lined up by the atoms' potentials in each slab's middle, and followed to the interface along any field there.", "check_against_measurements": {"summary": "The barriers were compared with published measurements on 249 pairs, whatever face was measured and with a pair's two barriers related by its measured gap, and were 0.45 eV off for electrons and 0.53 for holes (root mean square), with the largest misses on wide gaps. Their differences between two substrates under one metal beat predicting none, though for electrons only narrowly without the gaps of over 5 eV, but those between two metals on one substrate didn't: they were 0.44 eV off against 0.38, though 70% of those measured at 0.2 eV or more had the right sign. The works were compared with those of 62 pairs, mostly from liquid drops on ceramics or glass and then raised by 28% (the median by which the solid metals' calculated surface energies exceed their liquids' measured surface tensions), and were 0.76 J/m² too high on average, most of all on nitrides, SiC and diamond, and their differences were worse than predicting none (1.04 against 0.54 J/m²). The dipole is unchecked. Where two metals' barriers were calculated to differ by 0.65 eV or more, the measured difference was typically a third of that, so a ranking of metals is the calculation's, and may not hold in real contacts. The 25 electron barriers that were calculated at 0.6 eV or less, with 1.5 eV or more for holes, were 0.5 eV too low on average. About a fifth of the library was added after this comparison: most of its magnets, ordered alloys and semimetals, every crystal of over 24 atoms, and those with Pr, Nd or a noble gas. Eleven electron barriers with those metals, seven of them Cr's, were then 0.77 eV off, or 0.43 without Cr on BN, which was 2.2 eV too low. Three more were stopped unfinished.", "properties": {"electron barrier": {"bar": "missed, with an error in a change of substrate of 0.63 eV, against a bar of 0.40 and 1.31 for predicting no change", "least_change_taken_as_resolved": "0.65 eV"}, "hole barrier": {"bar": "missed, with an error in a change of substrate of 0.80 eV, against a bar of 0.40 and 1.71 for predicting no change", "least_change_taken_as_resolved": "0.8 eV"}}, "failed": {"a barrier's change between two metals on one substrate": "an error of 0.44 eV, against a bar of 0.40 and 0.38 for predicting no change", "work of separation": "an error in a change of 1.04 J/m², against a bar of 0.45 and 0.54 for predicting no change"}}, "known_limit": "Against measurements of liquid metals on crystals with a gap, this method's works of separation did worse than predicting no change. They are those of ideal, clean faces, and can be many times the measured ones, above all on diamond, SiC and nitrides.", "warnings": ["HSE06 can miss a magnet's gap by over 1 eV. It makes those of iron(III)'s and chromium(III)'s oxides too wide, and those of manganese(II)'s compounds too narrow.", "Nothing tests whether the two crystals would react, or whether this interface could be grown. Other faces, endings or oxygen contents can give very different values."], "caution": "Some of these results are doubtful; see the notes after them.", "substrate": {"formula": "FeF2", "space_group": "P4_2/mnm", "lattice_lengths_A": [4.618, 4.618, 3.331], "face": "(101)", "cells_in_the_ending": 1, "outer_planes_before_relaxing": "F₂, Fe₂ at 0.8 Å, F₂ at 1.6 Å, F₂ at 2.7 Å", "hse06_gap_eV": 3.71, "r2scan_rvv10_gap_without_spin_orbit_coupling_eV": 1.29, "spin_orbit_coupling_included": false, "bare_ionisation_energy_eV": 5.98, "bare_electron_affinity_eV": 2.27}, "film": {"formula": "RuO2", "space_group": "P4_2/mnm", "lattice_lengths_A": [4.469, 4.469, 3.11], "face": "(101)", "cells_in_the_ending": 1, "outer_planes_before_relaxing": "O₂, Ru₂ at 0.8 Å, O₂ at 1.6 Å, O₂ at 2.6 Å", "note": "The lattice lengths are the unstrained crystal's, and the bare levels the strained film's.", "bare_work_function_eV": 5.25}, "fit": "1 cell of RuO₂(101) on 1 of FeF₂(101), with [010] along [010], in 26.3 Å² and 84 atoms; the film is strained by +4.6% and +3.4% in the plane and −3.0% along its normal", "values": {"electron_barrier_eV": 2.01, "hole_barrier_eV": 1.7, "work_of_separation_J_per_m2": 2.61, "shortest_distance_across_A": 1.86, "interface_dipole_eV": 0.97}, "standard_errors": {}, "definitions": {"electron_barrier_eV": "The substrate's conduction edge less the Fermi level.", "hole_barrier_eV": "The Fermi level less the substrate's valence edge.", "work_of_separation_J_per_m2": "The energy to part the interface into two relaxed slabs, with the film still strained.", "shortest_distance_across_A": "The shortest distance between an atom of the substrate and one of the film.", "interface_dipole_eV": "How far joining raises the film's levels against the substrate's, from where a common vacuum level puts them."}, "search": ["the learned potential PET-MAD, with D3's dispersion, relaxed 32 placings, and has a work of separation of 1.96 J/m² for this one", "FeF₂ ends, before relaxing and in one cell of its face, in F₂, Fe₂ at 0.8 Å, F₂ at 1.6 Å, F₂ at 2.7 Å", "RuO₂ ends, before relaxing and in one cell of its face, in O₂, Ru₂ at 0.8 Å, O₂ at 1.6 Å, O₂ at 2.6 Å", "the potential has no spin, and was given Zn in place of Fe"], "other_endings": [], "bonding": "shortest distance across 1.86 Å (O–Fe, the film's atom first); contacts within 1.17 times their covalent radii and 0.7 Å of both atoms' shortest: O–Fe 7.6 per nm² at 1.86 Å, Ru–F 7.6 per nm² at 2.16 Å", "magnetism": ["bulk FeF₂ is antiferromagnetic, with 3.7 µB on Fe, which came lowest from 7 collinear starts in VASP's r²SCAN before it was relaxed; longer and non-collinear orders weren't tried, and the real crystal's may differ", "in our DFT code's spheres, which differ from VASP's, its magnetic atoms nearest the interface have 3.5 µB on Fe, against 3.3 µB on Fe at the bare face; inside the slab they have 3.4 µB on Fe", "FeF₂'s cells are counted as magnetic ones, and its slab's moments needn't cancel", "with spins started as in the bulk, the joined cell has 0.0 µB, and its parts 0.0"], "moments_of_the_structures_atoms_bohr_magnetons": [0.01, -0.01, 3.32, -3.32, -0.01, 0.01, -0.03, 0.03, 3.39, -3.39, -0.02, 0.02, -0.01, 0.01, 3.38, -3.38, -0.0, 0.0, -0.0, 0.0, 3.38, -3.38, -0.0, 0.0, -0.0, 0.0, 3.38, -3.38, -0.0, 0.0, -0.0, 0.0, 3.38, -3.38, -0.0, 0.0, -0.0, 0.0, 3.39, -3.39, -0.01, 0.01, -0.01, 0.01, 3.42, -3.42, 0.0, -0.0, -0.04, 0.04, 3.49, -3.49, 0.0, -0.0, 0.02, -0.03, -0.77, 0.77, 0.02, -0.02, 0.07, -0.07, -0.77, 0.77, 0.03, -0.03, 0.04, -0.04, -0.78, 0.78, 0.02, -0.02, -0.0, 0.0, -0.75, 0.75, 0.05, -0.05, -0.03, 0.03, -0.78, 0.78, 0.11, -0.11], "structure": {"cell_A": [[4.618, 0.0, 0.0], [0.0, 5.694, 0.0], [0.0, 0.0, 50.4]], "symbols": "F F Fe Fe F F F F Fe Fe F F F F Fe Fe F F F F Fe Fe F F F F Fe Fe F F F F Fe Fe F F F F Fe Fe F F F F Fe Fe F F F F Fe Fe F F O O Ru Ru O O O O Ru Ru O O O O Ru Ru O O O O Ru Ru O O O O Ru Ru O O", "substrate_atoms": 54, "positions_from_the_learned_potential_A": [[1.36, 2.62, 7.66], [0.94, 5.47, 7.67], [0.15, 3.9, 8.46], [2.15, 1.06, 8.46], [3.24, 5.05, 9.15], [3.69, 2.2, 9.15], [1.39, 0.87, 10.3], [0.92, 3.71, 10.3], [4.58, 2.07, 11.01], [2.35, 4.92, 11.0], [3.22, 3.28, 11.81], [3.71, 0.43, 11.81], [1.39, 4.87, 12.82], [0.92, 2.02, 12.82], [0.0, 0.3, 13.63], [2.31, 3.15, 13.63], [3.23, 1.43, 14.45], [3.7, 4.28, 14.45], [1.39, 2.92, 15.52], [0.92, 0.07, 15.52], [0.0, 4.05, 16.34], [2.31, 1.2, 16.34], [3.23, 5.18, 17.15], [3.7, 2.33, 17.15], [1.39, 0.97, 18.22], [0.92, 3.82, 18.22], [0.0, 2.1, 19.04], [2.31, 4.95, 19.04], [3.23, 3.23, 19.85], [3.7, 0.38, 19.85], [1.39, 4.72, 20.92], [0.92, 1.87, 20.92], [0.0, 0.15, 21.74], [2.31, 3.0, 21.74], [3.23, 1.28, 22.55], [3.7, 4.13, 22.55], [1.39, 2.77, 23.63], [0.92, 5.61, 23.63], [0.0, 3.9, 24.44], [2.31, 1.05, 24.44], [3.23, 5.02, 25.25], [3.7, 2.18, 25.25], [1.42, 0.91, 26.28], [0.89, 3.76, 26.28], [4.59, 2.1, 27.04], [2.33, 4.95, 27.04], [3.19, 3.29, 27.89], [3.73, 0.45, 27.89], [1.42, 4.9, 28.86], [0.89, 2.05, 28.86], [0.08, 0.42, 29.69], [2.23, 3.27, 29.69], [3.18, 1.55, 30.39], [3.76, 4.39, 30.39], [3.57, 1.19, 42.74], [3.36, 4.04, 42.74], [2.47, 5.53, 42.05], [4.47, 2.68, 42.04], [0.99, 4.41, 41.38], [1.32, 1.56, 41.39], [3.69, 2.89, 40.33], [3.24, 0.04, 40.33], [2.28, 1.67, 39.64], [0.03, 4.52, 39.64], [0.91, 0.46, 38.9], [1.4, 3.31, 38.9], [3.7, 4.72, 37.9], [3.24, 1.87, 37.9], [2.31, 3.5, 37.16], [0.0, 0.66, 37.16], [0.9, 2.3, 36.42], [1.41, 5.15, 36.42], [3.73, 0.85, 35.42], [3.21, 3.7, 35.42], [2.33, 5.34, 34.69], [4.61, 2.5, 34.68], [0.91, 4.15, 33.96], [1.41, 1.3, 33.96], [3.69, 2.64, 32.94], [3.24, 5.49, 32.95], [2.25, 1.45, 32.25], [0.07, 4.3, 32.25], [0.96, 0.19, 31.52], [1.36, 3.04, 31.51]], "relaxed_positions_A": [[1.36, 2.62, 7.66], [0.94, 5.47, 7.67], [0.15, 3.9, 8.46], [2.15, 1.06, 8.46], [3.24, 5.05, 9.15], [3.69, 2.2, 9.15], [1.39, 0.87, 10.3], [0.92, 3.71, 10.3], [4.58, 2.07, 11.01], [2.35, 4.92, 11.0], [3.22, 3.28, 11.81], [3.71, 0.43, 11.81], [1.39, 4.87, 12.82], [0.92, 2.02, 12.82], [0.0, 0.3, 13.63], [2.31, 3.15, 13.63], [3.23, 1.43, 14.45], [3.7, 4.28, 14.45], [1.39, 2.92, 15.52], [0.92, 0.07, 15.52], [0.0, 4.05, 16.34], [2.31, 1.2, 16.34], [3.23, 5.18, 17.15], [3.7, 2.33, 17.15], [1.39, 0.97, 18.22], [0.92, 3.82, 18.22], [0.0, 2.1, 19.04], [2.31, 4.95, 19.04], [3.23, 3.23, 19.85], [3.7, 0.38, 19.85], [1.39, 4.72, 20.92], [0.92, 1.87, 20.92], [0.0, 0.15, 21.74], [2.31, 3.0, 21.74], [3.23, 1.28, 22.55], [3.7, 4.13, 22.55], [1.39, 2.77, 23.63], [0.92, 5.61, 23.63], [0.0, 3.9, 24.44], [2.31, 1.05, 24.44], [3.23, 5.02, 25.25], [3.7, 2.18, 25.25], [1.38, 0.91, 26.31], [0.93, 3.75, 26.31], [4.59, 2.07, 27.13], [2.34, 4.92, 27.13], [3.2, 3.19, 27.97], [3.73, 0.35, 27.97], [1.34, 4.78, 28.91], [0.97, 1.94, 28.91], [0.14, 0.38, 29.9], [2.17, 3.23, 29.9], [3.23, 1.56, 30.4], [3.7, 4.41, 30.4], [3.57, 1.11, 42.85], [3.36, 3.96, 42.85], [2.47, 5.45, 42.16], [4.47, 2.6, 42.16], [0.99, 4.33, 41.49], [1.32, 1.48, 41.5], [3.69, 2.8, 40.44], [3.24, -0.04, 40.44], [2.28, 1.59, 39.75], [0.03, 4.44, 39.75], [0.91, 0.38, 39.01], [1.4, 3.23, 39.01], [3.7, 4.64, 38.01], [3.24, 1.79, 38.01], [2.31, 3.42, 37.27], [0.0, 0.57, 37.27], [0.92, 2.24, 36.54], [1.4, 5.08, 36.54], [3.71, 0.76, 35.51], [3.22, 3.61, 35.51], [2.33, 5.28, 34.8], [4.61, 2.43, 34.8], [0.9, 4.1, 34.06], [1.42, 1.25, 34.06], [3.69, 2.63, 33.03], [3.24, 5.48, 33.03], [2.31, 1.45, 32.36], [0.01, 4.29, 32.36], [0.98, 0.23, 31.56], [1.34, 3.08, 31.56]], "largest_force_eV_per_A": 0.046}, "notes_on_the_results": {"warnings": ["The slab of FeF₂ carries a field, by which its levels are put 0.17 eV higher at the interface than in its middle. The values are less sure for that.", "FeF₂'s d shells can be filled in several ways of nearly equal energy, and no lower one was sought, in the bulk or in a slab. Its gap and the work are less sure for that."]}, "run_times": ["structure search with the learned potential PET-MAD and D3 (84 atoms): 249 s on 16 vCPUs (AMD EPYC).", "r²SCAN+rVV10 potentials and edges of a bulk crystal in our DFT code (6 atoms): 6 s on 16 vCPUs (AMD EPYC).", "HSE06 band edges of a bulk crystal in our DFT code (6 atoms): 11 s on 16 vCPUs (AMD EPYC).", "r²SCAN+rVV10 relaxation of a slab in our DFT code, 3 runs (30 to 84 atoms): 68 to 2,478 s each on 16 vCPUs (AMD EPYC, Intel Xeon).", "r²SCAN+rVV10 single point of a slab in our DFT code (84 atoms): 539 s on 60 vCPUs (AMD EPYC).", "r²SCAN+rVV10 single point of a slab in our DFT code, 2 runs (30 to 54 atoms): 19 to 149 s each on 16 vCPUs (AMD EPYC)."]}